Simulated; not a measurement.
{"formula": "La4Ni3Sn", "space_group": "Pmm2", "property": "plasma frequency and Fermi velocity", "method": {"name": "r²SCAN", "program": "The DFT code and BoltzTraP2 26.3.1", "known_error": "In our tests on 28 metals, its plasma frequencies missed the measured ones by 13% in the median and were mostly too high, most of all in the magnets Fe and FeSn, at 1.7 and 2.6 times the measured."}, "notes": ["BoltzTraP2 interpolated the bands from 476 irreducible k-points. The sums over the Fermi surface are at 300 K, without spin–orbit coupling. The plasma frequency is Drude's, unscreened. All electrons are taken to have one mean free path λ, which isn't calculated. Correlations that make electrons heavier are left out."], "caution": "The crystal's structure or ground state is in some doubt; see the notes after the results.", "values": {"plasma_frequency_eV": 2.07, "rms_fermi_velocity_1e5_m_per_s": 2.29, "resistivity_times_mean_free_path_1e-16_ohm_m2": 29.8, "lowest_plasma_frequency_eV": 1.66, "highest_plasma_frequency_eV": 2.51, "resistivity_times_mean_free_path_along_best_axis_1e-16_ohm_m2": 19.9, "resistivity_times_mean_free_path_along_worst_axis_1e-16_ohm_m2": 43.3}, "structure": {"cell": {"a": 4.473, "b": 4.549, "c": 9.871}, "sites": [["La", "1a", 0, 0, 0], ["La", "1b", 0, 0.5, 0.3298], ["La", "1c", 0.5, 0, 0.4973], ["La", "1d", 0.5, 0.5, 0.7672], ["Ni", "1a", 0, 0, 0.6855], ["Ni", "1b", 0, 0.5, 0.5989], ["Ni", "1c", 0.5, 0, 0.2298], ["Sn", "1d", 0.5, 0.5, 0.0958]], "relaxed_in": "r²SCAN", "starting_structure": "a guess, made by putting other elements into a known structure and scaling its cell"}, "ground_state": {"method": "r²SCAN", "program": "dft", "energy_above_hull_meV_per_atom": 80, "magnetic_order": "none"}, "notes_on_the_results": {"notes": ["The plasma frequency is 2.51 eV along b, 1.96 along a and 1.66 along c, with a root mean square of 2.07. On their own k-mesh, these sums have 0.79 states per eV and atom at the Fermi level.", "The resistivity times λ is 19.9 × 10⁻¹⁶ Ω m² along b, 36.5 along a and 43.3 along c, with a harmonic mean of 29.8.", "The remaining notes are on the crystal's structure and ground state.", "The crystal's relaxation moved far from the starting structure."]}, "run_times": {"this_property": ["r²SCAN single point with band energies (8 atoms, 216 k-points, bands at 75 k-points): 37 s on 4 vCPUs (AMD EPYC).", "r²SCAN single point with band energies, 4 runs (8 atoms, 216 k-points): from 24 s (bands at 180 k-points) to 34 s (bands at 320 k-points) on 16 vCPUs (AMD EPYC), summing to 1.9 min.", "BoltzTraP2, band interpolation and Boltzmann transport, 3 runs (8 atoms, 7 bands): from 4 s (75 irreducible k-points) to 5 s (476 irreducible k-points) on 4 vCPUs (AMD EPYC), summing to 14 s.", "Together these used 34 vCPU-minutes."]}}